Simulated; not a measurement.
{"reaction": "SiHCl3 + Al(CH3)3 → SiCl3CH3 + AlH(CH3)2", "what": "Exchange of ligands in the gas: H on Si changes places with CH3 on the Al of Al(CH3)3.", "about": "One reaction of two uncharged molecules in the gas. The first is a precursor for atomic layer or chemical vapour deposition, a fragment of one or the product of its earlier exchanges, and the other a co-reactant, etchant, by-product or radical that it may meet. Such reactions run where doses overlap, and are only analogues of those on a surface. The reaction was listed by rule, so the same pair may react faster in another way, and its molecules may never have been made. Each is taken as a monomer, though some, such as BH3 and many of Al's, dimerise. Formulas show which atoms are joined, and no multiple bonds.", "method": {"program": "PySCF 2.15.1, in Gaussian basis sets with density fitting. Elements beyond Kr have scalar-relativistic core potentials, and lighter ones no relativity.", "search": "The learned potential OrbMol-v2 searched each molecule's shapes, conformers and spins. It sought the path from random guesses with the bonds half made, and by drawing the free molecules together, and followed each saddle down on both sides. Isomers of one complex are taken to interconvert freely.", "structures": "The lowest few forms of each molecule and the lowest path's saddles were relaxed in ωB97X-D3(BJ), in def2-TZVP with def2-SVP on C and H. So were that path's intermediates, and the reactants' complex and the deepest one where the potential binds them by over 34 kJ/mol, in one whole spin. That functional also gave the harmonic vibrations (by finite differences), the dipoles, the Mayer bond orders and the Hirshfeld charges, whose free atoms are spherical, spin-restricted Hartree–Fock ones.", "energies": "Single points on those structures in def2-TZVPD, with no counterpoise correction. ωB97M-V is the main method, and each molecule has the spin that is lowest in it. Open shells are unrestricted, and so is a singlet saddle, pair's complex or molecule with a partly filled d shell, where ωB97X-D3(BJ) finds that lower. Those states were tested for stability only in that functional, from which the others start. The d⁰ molecules of Cr, Ru and Os were tested too, unless a doubt says otherwise, but are taken as open shells only where all four functionals prefer that by 8 kJ/mol or more, since exact exchange favours it. Other singlet molecules are restricted and untested. r²SCAN has no exact exchange, and usually puts barriers too low. Spin–orbit coupling is left out, but for the levels of free O, OH and halogen atoms, which are from separate first-order PBE0 runs in our DFT code.", "CCSD(T)": "On restricted Hartree–Fock orbitals with a frozen core, in def2-TZVPP, plus MP2's change on going to def2-QZVPP. It isn't extrapolated to a complete basis. Transition metals' outer s and p shells, and the d shells of Ga to Br and In to I, are correlated in these valence bases with no counterpoise correction, which overbinds their saddles and complexes (by up to 26 kJ/mol, or 39%, in a few tests in MP2).", "thermal_terms": "Ideal gases at 1 bar, of rigid rotors with unscaled harmonic vibrations, each in one conformer. The entropy of modes under about 100 cm⁻¹ is damped by Grimme's formula. All the methods share these terms.", "rates": "Transition-state theory from the free reactants over each saddle, with Eckart's tunnelling. That is in series with their meeting, as hard spheres 5 Å across, and with the products' parting, by detailed balance with such a meeting (or for a single product, with its falling apart at kT/h). They're forward rates, in the limit of high pressure, with any complex in a steady state. An error of 10 kJ/mol changes one eightfold at 300 °C. The shared entropies' error can be tenfold too, and isn't in the spread."}, "known_errors": ["Against measurements on small molecules, ωB97M-V missed three of our five marks. Its reaction enthalpies are off by 7 kJ/mol on average (8%) in 27 cases with no transition metal, which passed, and by 20 (24%) in 14 with one, which missed. Its 16 rates of abstraction are off threefold on average, which passed. Its 12 other rates are off twentyfold, and their changes between like cases by 106%, which missed. The worst are its only two of transition metals: Ti(NMe2)4 with NH3 is ten million times too slow, for no known reason, and Fe(CO)4 with H2, which changes spin, 20,000 times too fast. Its 20 activation energies are off by 7 kJ/mol (42%), which missed. In that order CCSD(T), which lacks that Ti case, is off by 6%, 16%, elevenfold, eightfold and 21%. Four more cases have no calculated rate. Nearly all the rates are of silanes and germanes, and none is of Mo, W, Ru, Rh or Ir, nor of an exchange between centres, a silylation, an addition to an oxo or a transfer of O.", "In 47 random cases with a rate, most of them small, a separate search from other random starts gave one over ten times higher in 1 (2%), by 300,000 times, and over ten times lower in 2.", "DFT refines only the potential's lowest saddle for a stage, unless that fails. "], "molecules": {"SiHCl3": {"spin": "singlet", "reacting_bonds": ["Si–H 1.47 Å, order 0.94"], "charges_e": ["Si +0.35"], "dipole_D": 0.83, "symmetry_number": 3}, "Al(CH3)3": {"spin": "singlet", "reacting_bonds": ["Al–C 1.96 Å, order 1.05"], "dipole_D": 0.01, "symmetry_number": 6}, "SiCl3CH3": {"spin": "singlet", "reacting_bonds": ["Si–C 1.84 Å, order 1.18"], "charges_e": ["Si +0.36"], "dipole_D": 2.03, "symmetry_number": 3}, "AlH(CH3)2": {"spin": "singlet", "reacting_bonds": ["Al–H 1.59 Å, order 0.94"], "charges_e": ["Al +0.55"], "dipole_D": 0.75, "symmetry_number": 2}}, "reaction_enthalpy_at_298_K_kJ_mol": {"ωB97M-V": -19.8, "PW6B95-D3(BJ)": -17.9, "PBE0-D3(BJ)": -19.6, "r²SCAN-D4": -18.3, "CCSD(T)": -17.3, "range": "2.5 kJ/mol, 13% of their mean size", "signs": "agree"}, "of_which_zero_point_kJ_mol": -1.1, "reaction_entropy_at_298_K_J_mol_K": -1.1, "ωB97M-V_reaction_free_energy_at_1_bar_kJ_mol": {"100 °C": -19.7, "200 °C": -20.1, "300 °C": -20.6, "400 °C": -21.1}, "paths": [{"whole_spin": "singlet", "tries": 128, "path": "The lowest found. A lower one may exist.", "stages": [{"saddle_between": "the reactants' complex and the products' complex, by descents on the potential, whose saddle is like this one", "imaginary_mode_cm-1": "81i", "enthalpy_over_the_free_reactants_at_298_K_kJ_mol": {"ωB97M-V": 78.2, "PW6B95-D3(BJ)": 67.3, "PBE0-D3(BJ)": 61.9, "r²SCAN-D4": 66.3, "CCSD(T)": 82.9, "range": "21.0 kJ/mol, 29% of their mean size", "signs": "agree"}, "of_which_zero_point_kJ_mol": 10.8, "entropy_at_298_K_J_mol_K": -191.8, "parting": ["Si–H 1.61 Å, order 0.51", "Al–C 2.17 Å, order 0.46"], "forming": ["Si–C 2.06 Å, order 0.77", "Al–H 1.68 Å, order 0.41"], "other_bonds_between_the_two": ["Si–Al 2.62 Å, order 0.29"], "charge_on_the_first_reactants_atoms_e": -0.17, "structure_Å": "Cl 0.00 0.00 0.00; Si 2.04 -0.06 0.25; H 2.59 1.02 -0.83; Cl 2.60 -1.31 -1.37; Cl 2.71 -1.42 1.67; Al 2.69 2.47 0.01; C 4.57 2.82 0.37; H 5.06 3.29 -0.50; H 5.12 1.90 0.61; H 4.69 3.51 1.22; C 1.29 3.63 -0.65; H 1.16 4.52 -0.01; H 1.52 4.00 -1.66; H 0.32 3.11 -0.70; C 2.07 1.35 1.76; H 1.66 2.38 1.78; H 1.30 0.82 2.33; H 3.00 1.33 2.35"}]}], "rates": {"°C": [100, 200, 300, 400], "log10_rate_constant_cm3_per_molecule_and_s": {"ωB97M-V": [-27.3, -24.8, -23.1, -21.9], "PW6B95-D3(BJ)": [-25.8, -23.6, -22.1, -21.1], "PBE0-D3(BJ)": [-25.1, -23.0, -21.6, -20.6], "r²SCAN-D4": [-25.7, -23.5, -22.0, -21.0], "CCSD(T)": [-28.0, -25.3, -23.6, -22.3], "range": [2.9, 2.3, 2.0, 1.7]}, "ωB97M-V_log10_chance_per_collision": [-17.9, -15.4, -13.7, -12.5], "ωB97M-V_limited_at_300_°C_by": "a saddle", "ωB97M-V_tunnelling_factor_at_the_highest_saddle": [1.0, 1.0, 1.0, 1.0]}, "run_times": ["search over shapes, conformers and spins, with the learned potential OrbMol-v2, 4 runs (5 to 13 atoms): 11 to 26 s each on 4 vCPUs (AMD EPYC).", "ωB97X-D3(BJ) relaxations and vibrations, and single points in four functionals, in PySCF, 2 runs (5 to 8 atoms): 83 to 155 s each on 8 vCPUs (AMD EPYC, Intel Xeon).", "ωB97X-D3(BJ) relaxations and vibrations, and single points in four functionals, in PySCF, 2 runs (10 to 13 atoms): 106 to 320 s each on 4 vCPUs (AMD EPYC).", "search for a reaction's path, with the learned potential OrbMol-v2, 2 runs (18 atoms): 497 to 686 s each on 16 vCPUs (AMD EPYC).", "ωB97X-D3(BJ) saddle search and vibrations, and single points in four functionals, in PySCF (18 atoms): 1,196 s on 8 vCPUs (AMD EPYC).", "CCSD(T) in a triple-zeta basis, and MP2 in that and a quadruple-zeta one, in PySCF (18 atoms): 2,176 s on 32 vCPUs (AMD EPYC).", "CCSD(T) in a triple-zeta basis, and MP2 in that and a quadruple-zeta one, in PySCF, 2 runs (5 to 10 atoms): 143 to 158 s each on 4 vCPUs (AMD EPYC).", "CCSD(T) in a triple-zeta basis, and MP2 in that and a quadruple-zeta one, in PySCF, 2 runs (8 to 13 atoms): 288 to 398 s each on 8 vCPUs (AMD EPYC)."]}